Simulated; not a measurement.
{"reaction": "MoOCl4 + Si(OCH3)(OSiH3)3 → Mo(OSi(OSiH3)3)(CH3O)Cl4", "site": "Si(OCH3)(OSiH3)3 stands for a methoxy group. The surface is silica.", "what": "Addition across Mo=O. It breaks Si–O, and makes Mo–O and Si–O.", "about": "In area-selective deposition, unwanted growth often starts at a few sites or flaws of the surface that should stay bare. This is one first reaction at such a site, of a precursor, a fragment of one, an inhibitor, a co-reactant or a by-product. The second reactant is a small molecule that stands for one site of a surface, and its other groups only cap the bonds that would go on into the solid. It's free in the gas, so it lacks the solid's stiffness, crowding and neighbouring sites, and a cap that bends round and binds can set a value or a trend. Each molecule is taken as a monomer, though some dimerise, as many of Al's do. The entropies and rates are those of two free molecules, so they don't give a chance of sticking to a surface. The reaction was listed by rule, so the same pair may react faster in another way, and its molecules may never have been made. A complex may be held by a cap, and needn't be the lowest. Formulas show which atoms were joined at the start, and no multiple bonds.", "method": {"program": "PySCF 2.15.1, in Gaussian basis sets with density fitting. Elements beyond Kr have scalar-relativistic core potentials, and lighter ones no relativity.", "search": "The learned potential OrbMol-v2 searched each molecule's shapes, conformers and spins. It sought the path from random guesses with the bonds half made, and by drawing the free molecules together, and followed each saddle down on both sides. Isomers of one complex are taken to interconvert freely.", "structures": "The lowest few forms of each molecule and the lowest path's saddles were relaxed in ωB97X-D3(BJ), in def2-TZVP with def2-SVP on C and H. So were that path's intermediates, and the reactants' complex and the deepest one where the potential binds them by over 34 kJ/mol, in one whole spin. That functional also gave the harmonic vibrations (by finite differences), the dipoles, the Mayer bond orders and the Hirshfeld charges, whose free atoms are spherical, spin-restricted Hartree–Fock ones. A structure that is marked as repeated is ωB97X-V's instead, as are its vibrations.", "energies": "Single points on those structures in def2-TZVPD, with no counterpoise correction. ωB97M-V is the main method, and each molecule has the spin that is lowest in it. Open shells are unrestricted, and so is a singlet saddle, pair's complex or molecule with a partly filled d shell, where ωB97X-D3(BJ) finds that lower. Those states were tested for stability only in that functional, from which the others start. The d⁰ molecules of Cr, Ru and Os were tested too, unless a doubt says otherwise, but are taken as open shells only where all four functionals prefer that by 8 kJ/mol or more, since exact exchange favours it. Other singlet molecules are restricted and untested. r²SCAN has no exact exchange, and usually puts barriers too low. Spin–orbit coupling is left out, but for the levels of free O, OH and halogen atoms, which are from separate first-order PBE0 runs in our DFT code.", "thermal_terms": "Ideal gases at 1 bar, of rigid rotors with unscaled harmonic vibrations, each in one conformer. The entropy of modes under about 100 cm⁻¹ is damped by Grimme's formula. All the methods share these terms.", "rates": "Transition-state theory from the free reactants over each saddle, with Eckart's tunnelling. That is in series with their meeting, as hard spheres 5 Å across, and with the products' parting, by detailed balance with such a meeting (or for a single product, with its falling apart at kT/h). They're forward rates, in the limit of high pressure, with any complex in a steady state. An error of 10 kJ/mol changes one eightfold at 300 °C. The shared entropies' error can be tenfold too, and isn't in the spread."}, "known_errors": ["Against measurements on small molecules, ωB97M-V missed three of our five marks. Its reaction enthalpies are off by 7 kJ/mol on average (8%) in 27 cases with no transition metal, which passed, and by 20 (24%) in 14 with one, which missed. Its 16 rates of abstraction are off threefold on average, which passed. Its 12 other rates are off twentyfold, and their changes between like cases by 106%, which missed. The worst are its only two of transition metals: Ti(NMe2)4 with NH3 is ten million times too slow, for no known reason, and Fe(CO)4 with H2, which changes spin, 20,000 times too fast. Its 20 activation energies are off by 7 kJ/mol (42%), which missed. In that order CCSD(T), which lacks that Ti case, is off by 6%, 16%, elevenfold, eightfold and 21%. Four more cases have no calculated rate. Nearly all the rates are of silanes and germanes, and none is of Mo, W, Ru, Rh or Ir, nor of an exchange between centres, a silylation, an addition to an oxo or a transfer of O.", "In 47 random cases with a rate, most of them small, a separate search from other random starts gave one over ten times higher in 1 (2%), by 300,000 times, and over ten times lower in 2.", "DFT refines only the potential's lowest saddle for a stage, unless that fails. ", "No site's model was checked against a measurement on a surface. So a small difference between two sites may be chance."], "molecules": {"MoOCl4": {"spin": "singlet", "charges_e": ["Mo +0.82"], "dipole_D": 0.01, "symmetry_number": 4}, "Si(OCH3)(OSiH3)3": {"spin": "singlet", "reacting_bonds": ["Si–O 1.62 Å, order 1.24"], "charges_e": ["Si +0.60"], "dipole_D": 1.13, "symmetry_number": 1}, "Mo(OSi(OSiH3)3)(CH3O)Cl4": {"spin": "singlet", "reacting_bonds": ["Mo–O 1.80 Å, order 1.21", "Si–O 1.67 Å, order 0.91"], "charges_e": ["Mo +0.85", "Si +0.61"], "dipole_D": 2.91, "symmetry_number": 1}}, "the_parted_bond_in_the_product": "Si–O 4.96 Å, order 0.00", "reaction_enthalpy_at_298_K_kJ_mol": {"ωB97M-V": -11.5, "PW6B95-D3(BJ)": -36.9, "PBE0-D3(BJ)": -29.9, "r²SCAN-D4": -40.2, "range": "28.7 kJ/mol, 97% of their mean size", "signs": "agree"}, "of_which_zero_point_kJ_mol": 6.0, "reaction_entropy_at_298_K_J_mol_K": -214.3, "ωB97M-V_reaction_free_energy_at_1_bar_kJ_mol": {"100 °C": 68.7, "200 °C": 90.1, "300 °C": 111.3, "400 °C": 132.3}, "paths": [{"whole_spin": "singlet", "tries": 176, "path": "The lowest found. A lower one may exist.", "stages": [{"repeated": "So it was repeated in ωB97X-V, which gave any structure and vibrations here. ", "saddle_between": "the reactants' complex and the product, by descents in DFT", "imaginary_mode_cm-1": "75i", "enthalpy_over_the_free_reactants_at_298_K_kJ_mol": {"ωB97M-V": 64.7, "PW6B95-D3(BJ)": 46.6, "PBE0-D3(BJ)": 52.8, "r²SCAN-D4": 40.1, "range": "24.6 kJ/mol, 48% of their mean size", "signs": "agree"}, "of_which_zero_point_kJ_mol": 4.1, "entropy_at_298_K_J_mol_K": -229.2, "parting": ["Si–O 1.86 Å, order 0.65"], "forming": ["Mo–O 2.06 Å, order 0.49", "Si–O 1.89 Å, order 0.55"], "charge_on_the_first_reactants_atoms_e": 0.02, "structure_Å": "Mo 0.00 0.00 0.00; Cl 1.14 1.78 0.90; Cl 0.65 -1.18 1.87; Cl 1.54 -1.14 -1.17; Cl -0.38 1.37 -1.79; O -1.45 -0.90 -0.26; C -1.56 1.64 2.28; H -1.32 2.67 1.97; H -2.57 1.61 2.71; H -0.82 1.28 3.01; O -1.53 0.78 1.14; Si -2.96 -0.35 0.74; O -2.85 -1.17 2.14; Si -2.92 -2.74 2.65; H -2.22 -3.61 1.68; H -4.34 -3.17 2.77; H -2.26 -2.81 3.97; O -3.88 -1.30 -0.26; Si -3.82 -2.26 -1.59; H -5.22 -2.60 -1.97; H -3.07 -3.51 -1.30; H -3.16 -1.55 -2.72; O -3.95 0.95 0.79; Si -5.48 1.18 0.22; H -5.88 2.56 0.61; H -6.43 0.20 0.81; H -5.51 1.07 -1.27"}]}], "rates": {"°C": [100, 200, 300, 400], "log10_rate_constant_cm3_per_molecule_and_s": {"ωB97M-V": [-27.4, -25.3, -23.9, -22.9], "PW6B95-D3(BJ)": [-24.9, -23.3, -22.3, -21.5], "PBE0-D3(BJ)": [-25.8, -24.0, -22.8, -21.9], "r²SCAN-D4": [-24.0, -22.6, -21.7, -21.0], "range": [3.4, 2.7, 2.2, 1.9]}, "ωB97M-V_log10_chance_per_collision": [-17.8, -15.7, -14.3, -13.3], "ωB97M-V_limited_at_300_°C_by": "a saddle", "ωB97M-V_tunnelling_factor_at_the_highest_saddle": [1.0, 1.0, 1.0, 1.0]}, "run_times": ["search over shapes, conformers and spins, with the learned potential OrbMol-v2, 2 runs (6 to 21 atoms): 31 to 102 s each on 4 vCPUs (AMD EPYC).", "ωB97X-D3(BJ) relaxations and vibrations, and single points in four functionals, in PySCF (6 atoms): 326 s on 8 vCPUs (AMD EPYC).", "ωB97X-D3(BJ) relaxations and vibrations, and single points in four functionals, in PySCF (21 atoms): 1,387 s on 16 vCPUs (AMD EPYC).", "search over shapes, conformers and spins, with the learned potential OrbMol-v2 (27 atoms): 320 s on 16 vCPUs (AMD EPYC).", "ωB97X-D3(BJ) relaxations and vibrations, and single points in four functionals, in PySCF (27 atoms): 13,402 s on 32 vCPUs (AMD EPYC).", "search for a reaction's path, with the learned potential OrbMol-v2, 2 runs (27 atoms): 1,373 to 1,986 s each on 16 vCPUs (AMD EPYC).", "ωB97X-D3(BJ) saddle search and vibrations, and single points in four functionals, in PySCF (27 atoms): 18,909 s on 32 vCPUs (AMD EPYC).", "ωB97X-V saddle search and vibrations, and single points in four functionals, in PySCF (27 atoms): 27,243 s on 32 vCPUs (AMD EPYC)."]}